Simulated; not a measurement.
{"property": "local vibrational modes of a defect", "host": "diamond", "formula": "C", "defect": "N on a site of C", "symbol": "N_C", "charge": "-1", "space_group_of_the_host": "Fd-3m", "series": ["Local modes of an atom on a site of C in diamond", "Local modes of N_C in diamond, by charge", "Local modes of N_C(-1) across hosts"], "method": "Every value is calculated by DFT, and not measured, in the plane-wave PAW program VASP 6.6.1, and is in the meta-GGA r²SCAN unless it's under another method's name. The cell has 96 sites, on the lattice of r²SCAN in our DFT code, with one mean-value k-point, a cutoff of 500 eV and the PAW files C_GW_new and N_GW_new. Its charge has a uniform background, and its forces no correction for that. Each run began with a rough one in PBEsol, from neutral atoms, whose mismatch in charge can set off a BRMIX warning there. The form and spin that it starts from were the lowest at this charge in HSE06, in a search of many sites, shapes and spins in our DFT code, on an earlier build, in which this charge is stable for some Fermi levels. That leaves out states whose carrier spreads into the host's bands. Such a search misses a lower form in about 4% of cases. r²SCAN relaxed that start, and moved the light atom (N#1) by ±0.02 Å along three axes. The other force constants began as the perfect supercell's in r²SCAN, with guessed springs for new bonds. Those that a local mode needs were then calculated, by further moves along it, until at least 95% of it lay along calculated moves. That analysis is by our own code. To compare methods, the screened hybrid HSE06 and the GGAs PBEsol and RPBE were each set to relax the defect in that cell, and to move one light atom there along its stiffest axis. All keep that one lattice. Each method's own would change its values. There is no dispersion term, spin–orbit coupling, temperature or zero-point expansion of the lattice.", "lab_check": "For modes of heavier atoms, r²SCAN passed a check against 45 measured lines in semiconductors, with none in an oxide. It found no mode for one. Its harmonic values of the rest were 2.0% off on average and 9% at worst, and its changes between defects in one host were 8% off, with the right sign in 269 of the 270 that were over 3%. HSE06 was about 2% off, and PBEsol and RPBE 3 to 4% too low. Over both H and heavier atoms, 45 isotope shifts were 4.6% off. Most of the measured lines were read in abstracts, reviews and tables, and no mode in a gap of the host's bands was among them.", "known_error": "In 95 defects in oxides, nitrides and other crystals with wide gaps, a cell of about twice this size changed local modes by 0.5% on average and 2.6% at most, but for one that relaxed otherwise. A 2×2×2 k-mesh changed those of about 120 defects by 0.2% on average and 3% at most. Harder PAW files at 950 eV changed 115 defects' modes by 0.5% on average and 7% at most. Moving every atom changed three defects' by at most 0.2%. A mode near a band's edge can count as local in one cell and not in another, and one can be missed if it's weakly localised, above all in a gap, or if it lies mostly on a displaced neighbour. Under 1,000 cm⁻¹ HSE06's values, which come from its forces, are now and then rough. ", "definitions": "A local mode here lies outside the perfect crystal's phonon bands (over 1% above their top, or in a gap and 2.5% clear of them), and has at least 30% of its kinetic energy on the light atoms and their neighbours. The defect's other atoms may have modes of their own, which are given apart, and only where they were calculated and lie over 2% above the bands. The point group is that of the atoms within about 3 Å of the defect, to 0.05 Å. Modes that it makes degenerate are given as one, at their mean, since the cell's shape and its k-points can split them, and can lower the point group too. Wavenumbers are harmonic unless they're called anharmonic, and are for each element's commonest isotope. Whether a mode shows in infrared absorption or Raman scattering isn't calculated. A light atom's force constants and own wavenumbers are with every other atom held, along its three principal axes, and aren't lines of a spectrum. Its quartiles are those of the wavenumbers among which its kinetic energy along that axis is shared once all atoms move. Inside the host's bands these are rough, since they rest mostly on the perfect crystal's force constants, and are no sharp lines. A small v is a vacancy.", "structure_in_r²SCAN": {"shape": "One N lies 0.35 Å from a 4-fold site of C, with 3 C at 1.44 to 1.45 Å.", "point_group": "C3v", "atoms_Å": {"N#1": "0.000 0.000 0.000", "C#2": "1.024 -0.712 -0.715", "C#3": "-0.716 -0.708 1.030", "C#4": "-0.715 1.035 -0.713"}, "largest_force_left_eV/Å": 0.005}, "electrons_in_r²SCAN": {"net_spin_μB": 0, "least_gap_within_one_spin_at_the_k_point_eV": 1.51, "energies_of_other_net_spins_above_it_unrelaxed_eV": {"2 μB": 1.46}}, "top_of_the_host's_phonon_bands_in_r²SCAN": "1349 cm⁻¹, from the force constants of a perfect cell of 216 sites.", "local_modes": "In r²SCAN none was found about N#1, whose motion is shared among the host's own modes, or only weakly localised.", "light_atoms_in_r²SCAN": [{"atom": "N#1", "neighbours_Å": {"C#2": 1.438, "C#3": 1.44, "C#4": 1.446}, "principal_axes": [{"axis": "0.81 -0.31 -0.50", "force_constant_eV/Å²": 53.6, "own_wavenumber_cm⁻¹": 1020, "quartiles_cm⁻¹": [670, 1070, 1290]}, {"axis": "0.10 -0.77 0.64", "force_constant_eV/Å²": 51.8, "own_wavenumber_cm⁻¹": 1003, "quartiles_cm⁻¹": [670, 1000, 1270]}, {"axis": "0.58 0.57 0.59", "force_constant_eV/Å²": 24.5, "own_wavenumber_cm⁻¹": 690, "quartiles_cm⁻¹": [490, 620, 730]}]}], "own_wavenumber_of_N#1_along_its_stiffest_axis": {"by_method_cm⁻¹": {"r²SCAN": 1020, "HSE06": 1047, "PBEsol": 1009, "RPBE": 1008}, "methods'_range_as_%_of_their_mean": 3.8}, "bonds_by_method_Å": {"mean from N#1 to C#2, C#3 and C#4": {"r²SCAN": 1.441, "HSE06": 1.438, "PBEsol": 1.443, "RPBE": 1.445}}, "host_crystal": {"primitive_cell_Å": ["0.0000 1.7799 -1.7799", "-1.7799 -1.7799 0.0000", "0.0000 1.7799 1.7799"], "supercell_matrices": {"96 sites": [[2, 4, 4], [0, 4, 1], [-2, 0, 3]]}}, "run_times": ["r²SCAN relaxation, force constants and local modes, in VASP, in the small cell (96 atoms): 410 s on 16 vCPUs (AMD EPYC).", "HSE06 relaxation and displacements, in VASP, in the small cell (96 atoms): 792 s on 16 vCPUs (Intel Xeon).", "PBEsol relaxation and displacements, in VASP, in the small cell (96 atoms): 144 s on 16 vCPUs (AMD EPYC).", "RPBE relaxation and displacements, in VASP, in the small cell (96 atoms): 262 s on 16 vCPUs (AMD EPYC).", "r²SCAN single point at another spin, in VASP, in the small cell (96 atoms): 125 s on 16 vCPUs (AMD EPYC)."]}